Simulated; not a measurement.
{"formula": "Ca7In3O2", "space_group": "Cmmm", "property": "magnetic ground state among collinear orders", "method": {"name": "r²SCAN", "program": "dft", "known_error": "On metals with no moment on V to Ni or in an f shell in our tests, it told rightly whether a magnet has a net moment or is an antiferromagnet in 4 of 7, gave moments to 7 of 18 that have no magnetic order, and made weak magnets' moments several times too large. Its competing phases and elements may have used one too. Put on one zero, their energies agreed within 0.13 meV per atom in nine of ten, but about one magnetic run in fifty ended in another state."}, "notes": ["The moments are spins alone, and a site's is that within a sphere whose radius is about 0.4 of its atom's shortest bond.", "A label such as In1 counts that element's sites, in the structure's order.", "No start had opposed spins.", "This is the lowest state found from two collinear starts."], "caution": "Some of these results are doubtful; see the notes after them.", "structure": {"cell": {"a": 4.791, "b": 23.877, "c": 4.947}, "sites": [["Ca", "2a", 0, 0, 0], ["Ca", "4i", 0, 0.2003, 0], ["Ca", "4i", 0, 0.4001, 0], ["Ca", "4j", 0, 0.1004, 0.5], ["In", "2c", 0.5, 0, 0.5], ["In", "4j", 0, 0.2931, 0.5], ["O", "4i", 0, 0.1027, 0]], "relaxed_in": "r²SCAN", "starting_structure": "a guess, made by putting other elements into another crystal's structure, and relaxing or resizing it with learned potentials"}, "values": {"magnetic_order": "ferromagnetic", "kind_of_order_is_decided_in_this_method": false, "net_moment_μB_per_formula_unit": 0.2, "magnetisation_T": 0.008, "site_moments_μB": {"In1": 0.06}, "spin_polarisation_at_fermi_level_percent": -6}, "ground_state": {"method": "r²SCAN", "program": "dft", "energy_above_hull_meV_per_atom": 0}, "notes_on_the_results": {"notes": ["Its moments are too faint for the states to be ranked, so the kind of order isn't decided.", "The polarisation is averaged over about 0.1 eV, and is negative since it favours the minority spin.", "DFT often gives a metal weak moments that the real one lacks, so this one's may not be real."]}}